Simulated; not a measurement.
{"material": "amorphous Ge₂₄Sb₂₄Te₅₂", "family": "chalcogenide glasses", "design": {"Ge": 24, "As": 0, "Sb": 24, "Si": 0, "Ga": 0, "chalcogens": {"Te": 100}}, "nominal_atomic_percent": {"Ge": 24, "Sb": 24, "Te": 52.0}, "method": "One small cell of this glass, which a learned potential quenched from the melt. r²SCAN-D3 in the DFT code relaxed the atoms without spin, in a cell whose volume the potential had set, and HSE06 was run on the result. A gap lies between a cell's highest filled and lowest empty levels at Γ. The gap without tail states leaves about four orbitals per hundred atoms out of each band. The formation energy is from the elements' crystals, with no correction. The quench is many orders of magnitude faster than any real melt's, and the glass has no hydrogen or pores, so a deposited film may be denser or lighter. This composition may crystallise or unmix when it is really melted. In tests r²SCAN-D3 lowered the potential's resting cells by 20 to 75 meV/atom, so the potential's structures are approximate.", "check_against_measurements": "None of these values has been checked against measurements.", "atoms_in_the_cell": {"Ge": 20, "Sb": 20, "Te": 43}, "shows_crystalline_order": false, "formation_energy_ev_per_atom": 0.036, "r2scan_gap_ev": 0.283, "r2scan_gap_without_tail_states_ev": 0.975, "hse06_gap_ev": 0.436, "hse06_gap_without_tail_states_ev": 1.235, "relaxation": {"converged": true, "steps": 14, "energy_change_ev": -2.215, "largest_force_left_ev_per_angstrom": 0.057}, "structure_from_the_learned_potential": {"cubic_cell_side_angstrom": 13.899, "positions_angstrom": {"Ge": [[3.805, 7.13, 3.439], [6.344, 1.739, 11.239], [1.057, 1.18, 13.067], [13.346, 1.948, 7.383], [9.356, 4.295, 0.667], [11.162, 5.999, 0.999], [5.894, 12.525, 13.446], [6.335, 10.401, 2.701], [11.482, 3.898, 5.084], [8.802, 7.35, 11.785], [3.48, 2.665, 8.304], [8.524, 8.808, 0.032], [0.815, 3.04, 11.267], [2.056, 13.532, 4.604], [12.702, 10.905, 5.159], [13.803, 7.576, 3.674], [11.703, 0.718, 10.461], [1.26, 3.37, 4.33], [2.635, 11.339, 0.128], [5.309, 0.818, 7.841]], "Sb": [[8.738, 11.492, 11.022], [10.945, 4.789, 8.773], [5.207, 5.789, 10.396], [7.684, 5.012, 12.518], [9.497, 1.992, 3.583], [12.566, 10.875, 1.58], [1.082, 5.784, 9.984], [3.226, 10.947, 10.266], [3.302, 5.695, 8.135], [0.895, 9.7, 11.473], [8.463, 3.234, 10.405], [7.927, 13.019, 5.758], [4.13, 2.055, 2.004], [5.842, 8.946, 6.466], [1.585, 5.427, 0.414], [13.108, 12.117, 11.141], [9.367, 8.675, 8.099], [8.007, 6.885, 3.661], [0.185, 8.431, 8.981], [11.059, 7.434, 10.174]], "Te": [[6.309, 7.947, 1.403], [10.898, 1.303, 8.012], [1.826, 6.413, 5.168], [11.161, 10.228, 12.011], [7.187, 8.612, 10.072], [13.597, 1.08, 4.9], [5.171, 12.539, 6.3], [12.732, 6.408, 12.88], [13.05, 13.285, 13.739], [4.089, 9.719, 4.393], [5.755, 6.242, 5.476], [13.246, 11.898, 7.563], [10.625, 2.042, 1.015], [9.852, 11.467, 8.371], [4.093, 3.13, 11.004], [8.139, 9.781, 4.809], [12.741, 5.119, 2.943], [9.53, 0.218, 11.842], [3.693, 2.262, 4.907], [7.641, 4.011, 2.72], [12.047, 3.173, 11.495], [6.67, 1.361, 13.793], [2.988, 13.489, 12.298], [2.083, 12.316, 7.061], [0.872, 10.987, 3.462], [10.385, 8.315, 1.911], [4.411, 12.509, 1.869], [11.009, 12.129, 3.569], [9.725, 5.586, 6.184], [7.51, 1.813, 6.782], [2.743, 6.873, 12.081], [1.75, 8.041, 1.524], [1.332, 2.085, 1.646], [7.076, 4.74, 8.468], [13.43, 4.605, 7.206], [4.649, 9.989, 12.563], [6.065, 13.364, 9.999], [1.234, 1.264, 9.21], [8.238, 11.434, 0.568], [4.324, 4.837, 1.377], [12.019, 8.477, 5.731], [7.398, 0.077, 3.161], [3.031, 8.696, 8.204]]}}, "structure_relaxed_by_dft": {"cubic_cell_side_angstrom": 13.899, "positions_angstrom": {"Ge": [[3.917, 7.286, 3.545], [6.272, 1.806, 11.403], [0.898, 0.884, 12.973], [13.253, 1.95, 7.23], [9.491, 4.267, 0.738], [11.203, 6.016, 1.071], [5.871, 12.575, 13.379], [6.375, 10.464, 2.681], [11.356, 4.05, 5.035], [8.82, 7.286, 11.814], [3.511, 2.713, 8.272], [8.355, 8.775, 0.042], [0.692, 2.914, 11.283], [2.158, 0.078, 4.655], [12.507, 11.024, 5.294], [0.013, 7.773, 3.629], [11.605, 0.615, 10.053], [2.025, 4.114, 3.843], [2.562, 11.209, 13.826], [5.327, 0.849, 7.986]], "Sb": [[8.786, 11.469, 10.898], [10.794, 4.715, 8.682], [5.313, 5.843, 10.509], [7.618, 5.014, 12.836], [9.799, 1.591, 3.424], [12.854, 10.679, 1.723], [1.046, 5.719, 9.936], [3.157, 10.781, 10.256], [3.467, 5.914, 8.281], [0.909, 9.463, 11.582], [8.407, 3.228, 10.734], [7.954, 13.16, 5.739], [4.093, 1.832, 2.133], [5.892, 9.013, 6.531], [1.283, 5.563, 0.427], [13.117, 11.773, 11.168], [9.711, 8.714, 7.795], [7.992, 7.099, 3.847], [0.01, 8.344, 9.075], [11.188, 7.452, 10.01]], "Te": [[6.211, 7.904, 1.443], [10.619, 1.602, 7.608], [1.889, 6.581, 5.236], [11.066, 10.027, 11.861], [7.142, 8.278, 10.062], [13.667, 1.28, 4.748], [5.259, 12.572, 6.458], [12.755, 6.555, 12.956], [12.944, 12.922, 13.768], [4.218, 9.904, 4.406], [5.742, 6.292, 5.62], [13.158, 12.151, 7.611], [10.847, 2.035, 0.814], [9.907, 11.572, 8.234], [4.02, 3.096, 11.027], [8.234, 9.733, 4.871], [12.854, 5.206, 2.945], [9.662, 0.073, 11.769], [3.756, 2.45, 5.154], [8.167, 3.926, 2.972], [11.896, 3.052, 11.256], [6.464, 1.529, 0.067], [2.948, 13.387, 12.17], [1.941, 12.262, 6.825], [0.825, 11.12, 3.891], [10.243, 8.29, 1.912], [4.367, 12.23, 1.713], [10.895, 11.933, 3.325], [9.584, 5.692, 6.186], [7.501, 1.88, 6.852], [2.622, 6.645, 12.081], [1.806, 8.134, 1.574], [1.221, 1.812, 1.502], [7.077, 4.598, 8.649], [13.216, 4.658, 7.096], [4.625, 9.912, 12.5], [6.079, 13.447, 10.111], [1.224, 1.297, 9.059], [8.316, 11.422, 0.387], [4.076, 4.71, 1.994], [11.881, 8.523, 5.864], [7.406, 0.029, 3.076], [3.179, 8.761, 8.142]]}}, "run_times": ["a learned potential's quench at 0.5 K/ps in LAMMPS, 4 melts to a run, 4 runs (400 atoms): 6,516 to 6,586 s each on 4 vCPUs (AMD EPYC).", "a learned potential's quench of 6 small cells in LAMMPS (83 atoms): 302 s on 4 vCPUs (AMD EPYC).", "r²SCAN-D3 relaxation, 6 runs (78 to 83 atoms): 138 to 983 s each on 16 vCPUs (AMD EPYC, Intel Xeon).", "r²SCAN-D3 single point, 6 runs (78 to 83 atoms): 10 to 17 s each on 16 vCPUs (AMD EPYC).", "HSE06 single point, 6 runs (78 to 83 atoms): 31 to 134 s each on 16 vCPUs (AMD EPYC, Intel Xeon)."]}